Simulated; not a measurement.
{"material": "amorphous Sb₂₀Se₈₀", "family": "chalcogenide glasses", "design": {"Ge": 0, "As": 0, "Sb": 20, "Si": 0, "Ga": 0, "chalcogens": {"Se": 100}}, "nominal_atomic_percent": {"Sb": 20, "Se": 80.0}, "method": "One small cell of this glass. Two learned potentials were used, both NEPs fitted to r²SCAN-D3. The second is the first, fitted further with 1,739 structures of Sb with S, Se or Te. The second quenched this cell from the melt, at the density of its own larger glasses. The first's quench, which is also among the runs, only gave the glass's own record its density. r²SCAN-D3 in the DFT code relaxed the atoms without spin, with the volume held, and HSE06 was run on the result. A gap lies between a cell's highest filled and lowest empty levels at Γ. The gap without tail states leaves about four orbitals per hundred atoms out of each band. The formation energy is from the elements' crystals, with no correction. The quench is many orders of magnitude faster than any real melt's, and the glass has no hydrogen or pores, so a deposited film may be denser or lighter. This composition may crystallise or unmix when it is really melted. The potentials' structures are approximate, which can leave the gaps a little too narrow, and the second's haven't been compared with measurements. No glass with Sb and without Ge was compared with measurements.", "check_against_measurements": "None of these values has been checked against measurements.", "atoms_in_the_cell": {"Sb": 16, "Se": 64}, "shows_crystalline_order": false, "formation_energy_ev_per_atom": -0.026, "r2scan_gap_ev": null, "r2scan_gap_without_tail_states_ev": 1.44, "hse06_gap_ev": null, "hse06_gap_without_tail_states_ev": 1.95, "relaxation": {"converged": true, "largest_force_left_ev_per_angstrom": 0.046}, "structure_from_the_learned_potential": {"cubic_cell_side_angstrom": 13.615, "positions_angstrom": {"Sb": [[11.888, 6.979, 9.508], [1.078, 2.462, 8.128], [13.212, 7.761, 12.788], [3.369, 0.041, 1.256], [12.726, 11.254, 7.354], [9.529, 5.678, 0.519], [3.396, 3.712, 2.689], [13.441, 3.157, 4.89], [9.499, 8.994, 5.653], [11.974, 2.804, 0.235], [4.007, 6.553, 7.57], [8.701, 10.909, 2.155], [7.353, 9.013, 12.577], [2.111, 3.774, 12.848], [2.951, 12.46, 5.932], [2.977, 9.684, 2.846]], "Se": [[1.446, 10.444, 6.619], [1.729, 6.988, 11.386], [10.042, 1.396, 9.331], [6.483, 11.073, 7.229], [13.193, 2.855, 10.42], [12.989, 11.465, 0.264], [1.409, 13.594, 8.914], [7.546, 2.077, 5.303], [10.599, 8.244, 1.094], [10.064, 6.944, 4.07], [3.648, 13.081, 8.408], [9.955, 9.251, 12.658], [12.665, 1.568, 6.755], [6.838, 7.695, 1.156], [13.577, 7.079, 3.033], [5.008, 3.084, 7.49], [6.03, 13.262, 11.001], [0.375, 9.359, 3.047], [13.27, 5.329, 6.453], [5.906, 9.54, 8.959], [9.214, 11.594, 10.42], [5.348, 1.554, 12.249], [2.266, 2.538, 5.455], [11.877, 8.827, 6.768], [8.217, 4.298, 8.991], [8.874, 0.318, 4.583], [4.979, 10.803, 5.49], [4.296, 4.542, 0.352], [0.789, 12.481, 12.336], [7.365, 13.0, 3.005], [12.658, 10.448, 9.909], [2.438, 6.795, 5.474], [8.17, 13.012, 11.979], [8.055, 2.254, 0.583], [2.988, 8.929, 0.317], [3.854, 7.193, 3.658], [3.112, 1.678, 11.547], [9.56, 3.085, 12.585], [1.164, 10.69, 10.853], [11.306, 4.511, 2.025], [5.963, 3.799, 9.507], [11.388, 0.796, 1.811], [6.229, 1.114, 7.032], [1.863, 12.362, 2.901], [11.053, 12.823, 0.121], [11.763, 5.76, 11.888], [6.692, 5.674, 4.78], [3.691, 8.958, 8.603], [8.95, 5.226, 5.227], [7.531, 4.169, 1.789], [4.213, 10.632, 12.907], [9.367, 12.943, 8.488], [10.369, 10.893, 4.149], [5.274, 11.797, 1.072], [6.315, 7.208, 6.52], [1.328, 2.56, 1.469], [12.076, 0.818, 10.394], [11.36, 5.027, 7.836], [6.978, 9.117, 3.046], [0.837, 6.352, 0.996], [7.419, 6.536, 11.755], [4.746, 1.499, 2.901], [8.354, 6.572, 9.576], [0.854, 6.444, 9.264]]}}, "structure_relaxed_by_dft": {"cubic_cell_side_angstrom": 13.615, "positions_angstrom": {"Sb": [[11.952, 6.719, 9.346], [1.094, 2.025, 8.037], [13.157, 7.645, 12.592], [3.771, 0.096, 1.261], [12.856, 11.281, 7.408], [9.678, 5.532, 0.13], [3.297, 3.517, 2.627], [13.333, 3.113, 4.731], [9.656, 8.993, 5.558], [11.953, 2.512, 0.356], [4.127, 6.484, 7.287], [8.816, 10.774, 2.114], [7.18, 9.202, 12.84], [1.971, 3.924, 12.719], [2.804, 12.591, 6.132], [2.985, 9.707, 2.724]], "Se": [[1.395, 10.43, 6.35], [1.756, 7.19, 11.128], [9.933, 1.271, 9.432], [6.143, 11.535, 7.604], [13.296, 2.788, 10.113], [13.048, 11.6, 0.639], [1.231, 13.257, 9.052], [8.079, 1.868, 5.545], [10.553, 7.965, 0.867], [10.132, 6.761, 4.326], [3.551, 12.782, 8.647], [9.78, 8.891, 12.448], [12.725, 1.347, 6.497], [6.833, 7.759, 1.375], [13.5, 7.163, 2.821], [5.836, 3.374, 8.094], [5.627, 13.503, 11.09], [0.383, 9.435, 3.028], [13.332, 5.179, 6.379], [5.706, 9.564, 9.023], [8.561, 11.562, 10.254], [5.075, 1.899, 12.448], [2.253, 2.686, 4.913], [11.937, 8.832, 6.813], [8.754, 4.97, 10.015], [8.819, 13.38, 5.041], [5.06, 11.315, 5.574], [4.253, 4.439, 0.186], [0.626, 12.57, 12.461], [7.805, 13.054, 2.866], [12.795, 10.146, 9.816], [2.379, 6.513, 5.232], [7.896, 13.077, 11.788], [7.879, 2.452, 0.808], [3.05, 9.326, 0.132], [3.629, 6.097, 3.337], [2.956, 1.919, 11.311], [9.545, 2.596, 12.78], [1.003, 10.62, 11.188], [11.442, 4.562, 1.814], [6.969, 3.435, 10.175], [11.286, 0.854, 2.208], [6.132, 1.4, 6.928], [2.359, 12.22, 3.032], [10.995, 12.729, 0.646], [12.04, 5.437, 11.755], [6.676, 5.626, 4.75], [3.61, 8.818, 8.425], [8.816, 5.446, 5.755], [7.624, 4.648, 1.703], [4.244, 11.215, 12.824], [9.523, 12.952, 8.355], [10.743, 10.59, 3.838], [5.625, 11.922, 1.025], [5.911, 7.568, 5.824], [1.257, 2.54, 1.295], [12.013, 0.898, 10.613], [11.346, 4.821, 7.663], [6.931, 9.288, 3.189], [1.035, 6.624, 0.84], [6.224, 7.115, 11.547], [5.104, 1.674, 2.93], [7.549, 6.978, 9.613], [0.927, 6.209, 9.123]]}}, "notes_on_the_results": {"why_null": "Values of r2scan_gap_ev and hse06_gap_ev that aren't known to be sound are left out."}, "run_times": ["the first learned potential's quench at 0.5 K/ps in LAMMPS, 4 melts to a run, 4 runs (400 atoms): 4,648 to 4,683 s each on 4 vCPUs (Intel Xeon).", "the second learned potential's quench at 0.5 K/ps in LAMMPS, 16 melts to a run: 5,856 s on 16 vCPUs (AMD EPYC).", "the second learned potential's quench of small cells in LAMMPS, 6 cells to a run: 98 s on 8 vCPUs (Intel Xeon).", "r²SCAN-D3 relaxation of the atoms in the DFT code, 6 cells to a run: 756 s on 16 vCPUs (Intel Xeon).", "HSE06 single point, 6 cells to a run: 232 s on 16 vCPUs (AMD EPYC).", "r²SCAN-D3 single point, 6 cells to a run: 85 s on 16 vCPUs (AMD EPYC)."]}